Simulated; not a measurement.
{"formula": "AuF2", "space_group": "Cmce", "property": "magnetic ground state among collinear orders", "method": {"name": "r²SCAN+rVV10", "program": "dft", "known_error": "On insulators without a U in our tests, it told rightly whether a magnet has a net moment or is an antiferromagnet in 124 of 135, missed measured ordered moments by 0.4 μB on average, and gave an order to 9 of 22 that really have none. Its competing phases and elements may have used any of our builds. Put on one zero, their energies agreed within 0.13 meV per atom in nine of ten, but about one magnetic run in fifty ended in another state."}, "notes": ["The moments are spins alone, and a site's is that within a sphere whose radius is about 0.4 of its atom's shortest bond.", "The values with spin–orbit coupling rest on a further run, with no atom moved and the spins started along c. All the others leave it out.", "Without a U, the gap in r²SCAN+rVV10 of a compound with moments on an open d shell can be several times too narrow.", "With spin–orbit coupling a gap in r²SCAN+rVV10 is usually too narrow, so it needn't be nearer the real one than the gap without."], "caution": "Some of these results are doubtful; see the notes after them.", "values": {"magnetic_order": "antiferromagnetic", "kind_of_order_is_decided_in_this_method": true, "net_moment_μB_per_formula_unit": 0.0, "site_moments_μB": {"Au": [0.45, -0.45]}, "with_spin_orbit": {"sizes_of_spin_moments_μB": {"Au": 0.41}}, "without_it_on_the_same_k_points": {"sizes_of_spin_moments_μB": {"Au": 0.45}}, "list_of_orders": [{"order": "the ground state's order (spins opposed in all of the Au–Au pairs at 3.88 Å, all at 3.95 Å and none at 4.16 Å)", "energy_meV_per_magnetic_atom": -61}, {"order": "spins opposed in half of the Au–Au pairs at 3.88 Å, all at 3.95 Å and half at 4.16 Å", "energy_meV_per_magnetic_atom": -60}, {"order": "spins opposed in none of the Au–Au pairs at 3.88 Å, all at 3.95 Å and all at 4.16 Å", "energy_meV_per_magnetic_atom": -59}, {"order": "spins opposed in half of the Au–Au pairs at 3.88 Å, half at 3.95 Å and half at 4.16 Å", "energy_meV_per_magnetic_atom": -24}, {"order": "no moments", "energy_meV_per_magnetic_atom": 0}]}, "structure": {"cell": {"a": 5.908, "b": 5.921, "c": 5.088}, "sites": [["Au", "4a", 0, 0, 0], ["F", "8e", 0.25, 0.1309, 0.25]], "relaxed_in": "r²SCAN+rVV10", "starting_structure": "a guess, made by putting other elements into another crystal's structure, and relaxing or resizing it with learned potentials"}, "ground_state": {"method": "r²SCAN+rVV10", "program": "dft", "energy_above_hull_meV_per_atom": 71}, "notes_on_the_results": {"notes": ["By their coarse meshes of k-points, the list's energies can be several meV off.", "The crystal's relaxation moved far from the starting structure.", "Spins are opposed in all of the Au–Au pairs at 3.90 Å and in none at 4.18 Å. The spins form alternating (001) layers, 2.5 Å apart.", "This is the lowest state found from 17 collinear starts. The list's distances and energies, per Au, are from rougher runs with fewer k-points, on the structure relaxed from parallel spins. With the two compared states relaxed and with the full k-points, this state lies 77 meV per Au below the state without moments. The list leaves out further states, from −7.1 up. In the list, the state at 0 is a metal."]}}